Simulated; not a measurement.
{"series": "Interstitials diffusing along the coincidence interface of Al3Sc(111) with two sheets of graphene", "what_changes": "the moving element", "about": "These values are gathered from the members' own records, and the series may have further members that aren't given here. A pair of members is compared in the methods that have both. The methods disagree on it if two put it in opposite orders, each by more than any stated margin, and it's otherwise too close to tell if one is within that margin. Signs are counted likewise. A percentage is null where the mean size is within the margin. Agreement between methods doesn't show that they're right.", "quantities": [{"quantity": "migration barrier in the easiest direction, in eV", "methods_and_checks": ["r²SCAN+rVV10 forms and saddles in the DFT code, from a learned potential's search, with the other methods as single points on those structures, scaled to their own lattices. They're at 0 K, with one defect in a small periodic cell. Each migration barrier counts from the lowest state in its own cell, so an interface that binds the mover can have a higher one than the crystal and still carry more. A migration barrier leaves out the cost of forming the defect. Antisites weren't sought beside a guest, while one of the host's own defects stands for any small group that was found with that atom less or more. Guests weren't tried inside the liner or cap. This sort missed its lab check, of activation energies along wires' interfaces. Differences between liners or caps were off by 0.39 eV, or 128% of their measured size. Real liners and caps are often amorphous, and ours are crystals."], "members": [{"member": "H as an interstitial", "r²SCAN+rVV10": 0.95, "rev-vdW-DF2": 0.9, "RPBE+D4": 0.94}, {"member": "C as an interstitial", "r²SCAN+rVV10": 1.42, "rev-vdW-DF2": 1.45, "RPBE+D4": 1.42}, {"member": "N as an interstitial", "note": "For N as an interstitial, at the interface: in RPBE+D4, the point that the search took for its top along [10-1] lies under its lowest form or another point of that route, so no barrier is given, nor any value that this route might decide.", "r²SCAN+rVV10": 0.94, "rev-vdW-DF2": 0.81}, {"member": "O as an interstitial", "r²SCAN+rVV10": 1.13, "rev-vdW-DF2": 0.98, "RPBE+D4": 1.03}, {"member": "the Al interstitial", "note": "For the Al interstitial, at the interface: in RPBE+D4, the program warns that its dispersion energy at its lowest form may not compare with other structures'.", "r²SCAN+rVV10": 0.44, "rev-vdW-DF2": 0.35, "RPBE+D4": 0.42}, {"member": "the Sc interstitial", "note": "In the perfect crystal its lowest form is Sc on Al and what that has displaced, which in r²SCAN+rVV10 is 0.28 eV under the lowest listed one with no antisite. For the Sc interstitial, at the interface: in RPBE+D4, the point that the search took for its top along [10-1] lies under its lowest form or another point of that route, so no barrier is given, nor any value that this route might decide.", "r²SCAN+rVV10": 0.93, "rev-vdW-DF2": 0.81}], "agreement": {"margin": 0.05, "all methods": {"on_each_member's_sign": {"agree": 6, "disagree": 0}, "on_each_pair's_order": {"agree": 12, "disagree": 0, "too_close_to_tell": 3}}, "rev-vdW-DF2 against r²SCAN+rVV10": {"on_each_member's_sign": {"agree": 6, "disagree": 0}, "on_each_pair's_order": {"agree": 12, "disagree": 0, "too_close_to_tell": 3}, "mean_difference": -0.085, "mean_absolute_difference_as_percent_of_the_mean_size": 9.8, "mean_absolute_difference_in_changes_between_members_as_percent_of_their_mean_size": 21.2}, "RPBE+D4 against r²SCAN+rVV10": {"on_each_member's_sign": {"agree": 4, "disagree": 0}, "on_each_pair's_order": {"agree": 6, "disagree": 0}, "mean_difference": -0.0325, "mean_absolute_difference_as_percent_of_the_mean_size": 3.3, "mean_absolute_difference_in_changes_between_members_as_percent_of_their_mean_size": 9.9}}}, {"quantity": "segregation energy of the lowest state, in eV (negative where it's bound)", "methods_and_checks": ["r²SCAN+rVV10 forms and saddles in the DFT code, from a learned potential's search, with the other methods as single points on those structures, scaled to their own lattices. They're at 0 K, with one defect in a small periodic cell. Each migration barrier counts from the lowest state in its own cell, so an interface that binds the mover can have a higher one than the crystal and still carry more. A migration barrier leaves out the cost of forming the defect. Antisites weren't sought beside a guest, while one of the host's own defects stands for any small group that was found with that atom less or more. Guests weren't tried inside the liner or cap. This sort missed its lab check, of activation energies along wires' interfaces. Differences between liners or caps were off by 0.39 eV, or 128% of their measured size. Real liners and caps are often amorphous, and ours are crystals."], "members": [{"member": "H as an interstitial", "r²SCAN+rVV10": -1.23, "rev-vdW-DF2": -1.1, "RPBE+D4": -1.09}, {"member": "C as an interstitial", "r²SCAN+rVV10": -0.64, "rev-vdW-DF2": -0.59, "RPBE+D4": -0.59}, {"member": "N as an interstitial", "note": "For N as an interstitial, at the interface: in RPBE+D4, the point that the search took for its top along [10-1] lies under its lowest form or another point of that route, so no barrier is given, nor any value that this route might decide.", "r²SCAN+rVV10": -0.62, "rev-vdW-DF2": -0.61, "RPBE+D4": -0.59}, {"member": "O as an interstitial", "r²SCAN+rVV10": -1.63, "rev-vdW-DF2": -1.42, "RPBE+D4": -1.64}, {"member": "the Al interstitial", "note": "For the Al interstitial, at the interface: in RPBE+D4, the program warns that its dispersion energy at its lowest form may not compare with other structures'.", "r²SCAN+rVV10": -2.72, "rev-vdW-DF2": -2.56, "RPBE+D4": -2.71}, {"member": "the Sc interstitial", "note": "In the perfect crystal its lowest form is Sc on Al and what that has displaced, which in r²SCAN+rVV10 is 0.28 eV under the lowest listed one with no antisite. For the Sc interstitial, at the interface: in RPBE+D4, the point that the search took for its top along [10-1] lies under its lowest form or another point of that route, so no barrier is given, nor any value that this route might decide. For the Sc interstitial, in the perfect crystal: its lowest form has an atom on another element's site, and might come apart. For the Sc interstitial, in the perfect crystal: its route in any direction passes a form with an atom on another element's site, and such routes weren't sought systematically.", "r²SCAN+rVV10": -4.15, "rev-vdW-DF2": -3.7, "RPBE+D4": -3.77}], "agreement": {"margin": 0.05, "all methods": {"on_each_member's_sign": {"agree": 6, "disagree": 0}, "on_each_pair's_order": {"agree": 14, "disagree": 0, "too_close_to_tell": 1}}, "rev-vdW-DF2 against r²SCAN+rVV10": {"on_each_member's_sign": {"agree": 6, "disagree": 0}, "on_each_pair's_order": {"agree": 14, "disagree": 0, "too_close_to_tell": 1}, "mean_difference": 0.168, "mean_absolute_difference_as_percent_of_the_mean_size": 9.2, "mean_absolute_difference_in_changes_between_members_as_percent_of_their_mean_size": 11.2}, "RPBE+D4 against r²SCAN+rVV10": {"on_each_member's_sign": {"agree": 6, "disagree": 0}, "on_each_pair's_order": {"agree": 14, "disagree": 0, "too_close_to_tell": 1}, "mean_difference": 0.1, "mean_absolute_difference_as_percent_of_the_mean_size": 5.6, "mean_absolute_difference_in_changes_between_members_as_percent_of_their_mean_size": 9.7}}}, {"quantity": "migration barrier in the easiest direction less the perfect crystal's, in eV", "methods_and_checks": ["r²SCAN+rVV10 forms and saddles in the DFT code, from a learned potential's search, with the other methods as single points on those structures, scaled to their own lattices. They're at 0 K, with one defect in a small periodic cell. Each migration barrier counts from the lowest state in its own cell, so an interface that binds the mover can have a higher one than the crystal and still carry more. A migration barrier leaves out the cost of forming the defect. Antisites weren't sought beside a guest, while one of the host's own defects stands for any small group that was found with that atom less or more. Guests weren't tried inside the liner or cap. This sort missed its lab check, of activation energies along wires' interfaces. Differences between liners or caps were off by 0.39 eV, or 128% of their measured size. Real liners and caps are often amorphous, and ours are crystals."], "members": [{"member": "H as an interstitial", "r²SCAN+rVV10": 0.79, "rev-vdW-DF2": 0.75, "RPBE+D4": 0.74}, {"member": "C as an interstitial", "r²SCAN+rVV10": -0.54, "rev-vdW-DF2": -0.32, "RPBE+D4": -0.45}, {"member": "N as an interstitial", "note": "For N as an interstitial, at the interface: in RPBE+D4, the point that the search took for its top along [10-1] lies under its lowest form or another point of that route, so no barrier is given, nor any value that this route might decide.", "r²SCAN+rVV10": -0.15, "rev-vdW-DF2": -0.15}, {"member": "O as an interstitial", "r²SCAN+rVV10": 0.55, "rev-vdW-DF2": 0.48, "RPBE+D4": 0.6}, {"member": "the Al interstitial", "note": "For the Al interstitial, at the interface: in RPBE+D4, the program warns that its dispersion energy at its lowest form may not compare with other structures'.", "r²SCAN+rVV10": 0.37, "rev-vdW-DF2": 0.3, "RPBE+D4": 0.37}, {"member": "the Sc interstitial", "note": "In the perfect crystal its lowest form is Sc on Al and what that has displaced, which in r²SCAN+rVV10 is 0.28 eV under the lowest listed one with no antisite. For the Sc interstitial, at the interface: in RPBE+D4, the point that the search took for its top along [10-1] lies under its lowest form or another point of that route, so no barrier is given, nor any value that this route might decide. For the Sc interstitial, in the perfect crystal: its lowest form has an atom on another element's site, and might come apart. For the Sc interstitial, in the perfect crystal: its route in any direction passes a form with an atom on another element's site, and such routes weren't sought systematically.", "r²SCAN+rVV10": 0.12, "rev-vdW-DF2": 0.01}], "agreement": {"margin": 0.05, "all methods": {"on_each_member's_sign": {"agree": 5, "disagree": 0, "too_close_to_tell": 1}, "on_each_pair's_order": {"agree": 15, "disagree": 0}}, "rev-vdW-DF2 against r²SCAN+rVV10": {"on_each_member's_sign": {"agree": 5, "disagree": 0, "too_close_to_tell": 1}, "on_each_pair's_order": {"agree": 15, "disagree": 0}, "mean_difference": -0.0117, "mean_absolute_difference_as_percent_of_the_mean_size": 20.2, "mean_absolute_difference_in_changes_between_members_as_percent_of_their_mean_size": 21.0}, "RPBE+D4 against r²SCAN+rVV10": {"on_each_member's_sign": {"agree": 4, "disagree": 0}, "on_each_pair's_order": {"agree": 6, "disagree": 0}, "mean_difference": 0.0225, "mean_absolute_difference_as_percent_of_the_mean_size": 8.4, "mean_absolute_difference_in_changes_between_members_as_percent_of_their_mean_size": 11.3}}}, {"quantity": "activation energy of that mover's dilute flux in the easiest direction less the perfect crystal's, in eV (with the segregation energy counted)", "methods_and_checks": ["r²SCAN+rVV10 forms and saddles in the DFT code, from a learned potential's search, with the other methods as single points on those structures, scaled to their own lattices. They're at 0 K, with one defect in a small periodic cell. Each migration barrier counts from the lowest state in its own cell, so an interface that binds the mover can have a higher one than the crystal and still carry more. A migration barrier leaves out the cost of forming the defect. Antisites weren't sought beside a guest, while one of the host's own defects stands for any small group that was found with that atom less or more. Guests weren't tried inside the liner or cap. This sort missed its lab check, of activation energies along wires' interfaces. Differences between liners or caps were off by 0.39 eV, or 128% of their measured size. Real liners and caps are often amorphous, and ours are crystals."], "members": [{"member": "H as an interstitial", "r²SCAN+rVV10": -0.44, "rev-vdW-DF2": -0.36, "RPBE+D4": -0.35}, {"member": "C as an interstitial", "r²SCAN+rVV10": -1.18, "rev-vdW-DF2": -0.92, "RPBE+D4": -1.04}, {"member": "N as an interstitial", "note": "For N as an interstitial, at the interface: in RPBE+D4, the point that the search took for its top along [10-1] lies under its lowest form or another point of that route, so no barrier is given, nor any value that this route might decide.", "r²SCAN+rVV10": -0.77, "rev-vdW-DF2": -0.76}, {"member": "O as an interstitial", "r²SCAN+rVV10": -1.08, "rev-vdW-DF2": -0.94, "RPBE+D4": -1.04}, {"member": "the Al interstitial", "note": "For the Al interstitial, at the interface: in RPBE+D4, the program warns that its dispersion energy at its lowest form may not compare with other structures'.", "r²SCAN+rVV10": -2.35, "rev-vdW-DF2": -2.26, "RPBE+D4": -2.34}, {"member": "the Sc interstitial", "note": "In the perfect crystal its lowest form is Sc on Al and what that has displaced, which in r²SCAN+rVV10 is 0.28 eV under the lowest listed one with no antisite. For the Sc interstitial, at the interface: in RPBE+D4, the point that the search took for its top along [10-1] lies under its lowest form or another point of that route, so no barrier is given, nor any value that this route might decide. For the Sc interstitial, in the perfect crystal: its lowest form has an atom on another element's site, and might come apart. For the Sc interstitial, in the perfect crystal: its route in any direction passes a form with an atom on another element's site, and such routes weren't sought systematically.", "r²SCAN+rVV10": -4.02, "rev-vdW-DF2": -3.69}], "agreement": {"margin": 0.05, "all methods": {"on_each_member's_sign": {"agree": 6, "disagree": 0}, "on_each_pair's_order": {"agree": 14, "disagree": 0, "too_close_to_tell": 1}}, "rev-vdW-DF2 against r²SCAN+rVV10": {"on_each_member's_sign": {"agree": 6, "disagree": 0}, "on_each_pair's_order": {"agree": 14, "disagree": 0, "too_close_to_tell": 1}, "mean_difference": 0.152, "mean_absolute_difference_as_percent_of_the_mean_size": 9.2, "mean_absolute_difference_in_changes_between_members_as_percent_of_their_mean_size": 9.6}, "RPBE+D4 against r²SCAN+rVV10": {"on_each_member's_sign": {"agree": 4, "disagree": 0}, "on_each_pair's_order": {"agree": 5, "disagree": 0, "too_close_to_tell": 1}, "mean_difference": 0.07, "mean_absolute_difference_as_percent_of_the_mean_size": 5.5, "mean_absolute_difference_in_changes_between_members_as_percent_of_their_mean_size": 7.5}}}]}